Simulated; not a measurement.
{"material": "F-43m ZnS(110) on P3₁21 Te(10-10)", "family": "junctions of semiconductors and insulators", "design": {"substrate": "Te", "film": "ZnS", "fit": 1}, "method": "One abrupt interface between two stoichiometric slabs in vacuum, at 0 K, with the film strained to the substrate. Indices are on the axes of each space group's standard setting. Each crystal was relaxed beforehand in r²SCAN+rVV10 in VASP. The learned potential PET-MAD ranked its faces and endings, and with D3 chose the arrangement, and but for magnetic metals and some other magnets set the film's thinning and inner displacements and each slab's far face, which DFT holds as they are. r²SCAN+rVV10 in our DFT code (PAW, 480 eV, dipole correction) relaxed up to 6 Å on each side of the interface, and the same atoms of each slab alone, for up to three pairs of endings. The values are those of the pair with the highest work of separation less the cost of its two cuts, which is the potential's less what the bare slabs gain in DFT. Band edges are those of the unstrained bulk crystals in HSE06, plus any spin–orbit shift from r²SCAN in VASP, lined up by the atoms' potentials in each slab's middle, and followed to the interface along any field there.", "check_against_measurements": {"summary": "The valence offsets were compared with published measurements on 103 pairs, whatever face was measured, and the conduction offsets on 40, many of them derived from measured gaps. They were 0.91 and 0.93 eV off (root mean square). Half of the valence offsets were within 0.38 eV, but 19 missed by over 1 eV, and the worst by 3.9 eV. Sorted afterwards, those with a face that is said to be made neutral by a partly filled plane, or with a warning of a field, did no better than predicting no change, and those with a gap of over 6 eV were about 1.2 eV off. The work and the dipole are unchecked. About a fifth of the library was added after this comparison: most of its magnets, ordered alloys and semimetals, every crystal of over 24 atoms, and those with Pr, Nd or a noble gas.", "properties": {"valence offset": {"bar": "missed, with a mean error in a change of 0.92 eV, against a bar of 0.35 and 1.76 for predicting no change", "least_change_taken_as_resolved": "0.95 eV"}, "conduction offset": {"bar": "missed, with a mean error in a change of 0.70 eV, against a bar of 0.35 and 1.42 for predicting no change", "least_change_taken_as_resolved": "0.95 eV"}}}, "known_limit": "Our DFT code often warns that a k-mesh, which is shifted off Γ, lacks the crystal's symmetry. For 107 bulk crystals with that warning, the HSE06 gaps were within 0.1 eV of VASP's. Its effect on the slabs is untested.", "warnings": ["Nothing tests how far the two crystals would react in time, or whether this interface could be grown. Other faces, endings or oxygen contents can give very different values."], "substrate": {"formula": "Te", "space_group": "P3_121", "lattice_lengths_A": [4.467, 4.467, 5.95], "face": "(10-10)", "cells_in_the_ending": 1, "outer_planes_before_relaxing": "Te, Te at 1.0 Å, Te at 2.1 Å", "hse06_gap_eV": 0.41, "r2scan_rvv10_gap_without_spin_orbit_coupling_eV": 0.34, "spin_orbit_coupling_included": true, "bare_ionisation_energy_eV": 4.7, "bare_electron_affinity_eV": 4.29}, "film": {"formula": "ZnS", "space_group": "F-43m", "lattice_lengths_A": [5.37, 5.37, 5.37], "face": "(110)", "cells_in_the_ending": 1, "outer_planes_before_relaxing": "ZnS, ZnS at 1.9 Å", "on_the_relaxed_bare_face": "each element's outermost atom lies at a depth of 0.0 Å for S and 0.6 Å for Zn", "note": "The lattice lengths are the unstrained crystal's, and the bare levels the strained film's.", "hse06_gap_eV": 3.4, "r2scan_rvv10_gap_without_spin_orbit_coupling_eV": 2.7, "spin_orbit_coupling_included": true, "bare_ionisation_energy_eV": 6.78, "bare_electron_affinity_eV": 3.38}, "fit": "4 cells of ZnS(110) on 3 of Te(10-10), with [1-10] along [1-21-3], in 79.7 Å² and 134 atoms; the film is strained by +1.9% and −4.0% in the plane and +0.8% along its normal", "values": {"valence_offset_eV": -1.62, "conduction_offset_eV": 1.37, "work_of_separation_J_per_m2": 0.22, "shortest_distance_across_A": 2.89, "interface_dipole_eV": 0.46, "alignment": "straddling (type I), with the lower conduction edge in Te and the higher valence edge in Te"}, "standard_errors": {}, "definitions": {"valence_offset_eV": "The film's valence edge less the substrate's.", "conduction_offset_eV": "The film's conduction edge less the substrate's.", "work_of_separation_J_per_m2": "The energy to part the interface into two relaxed slabs, with the film still strained.", "shortest_distance_across_A": "The shortest distance between an atom of the substrate and one of the film.", "interface_dipole_eV": "How far joining raises the film's levels against the substrate's, from where a common vacuum level puts them."}, "search": ["the learned potential PET-MAD, with D3's dispersion, relaxed 32 placings, and has a work of separation of 0.25 J/m² for this one", "Te ends, before relaxing and in one cell of its face, in Te, Te at 1.0 Å, Te at 2.1 Å", "ZnS ends, before relaxing and in one cell of its face, in ZnS, ZnS at 1.9 Å"], "other_endings": [], "bonding": "shortest distance across 2.89 Å (Zn–Te, the film's atom first); contacts within 1.17 times their covalent radii and 0.7 Å of both atoms' shortest: Zn–Te 1.3 per nm² at 2.89 Å", "structure": {"cell_A": [[4.467, 5.95, 0.0], [-8.933, 5.95, 0.0], [0.0, 0.0, 56.0]], "symbols": "Te Te Te Te Te Te Te Te Te Te Te Te Te Te Te Te Te Te Te Te Te Te Te Te Te Te Te Te Te Te Te Te Te Te Te Te Te Te Te Te Te Te Te Te Te Te Te Te Te Te Te Te Te Te Zn S Zn S Zn S Zn S Zn S Zn S Zn S Zn S Zn S Zn S Zn S Zn S Zn S Zn S Zn S Zn S Zn S Zn S Zn S Zn S Zn S Zn S Zn S Zn S Zn S Zn S Zn S Zn S Zn S Zn S Zn S Zn S Zn S Zn S Zn S Zn S Zn S Zn S Zn S Zn S", "substrate_atoms": 54, "positions_from_the_learned_potential_A": [[-1.72, 5.84, 7.25], [-3.4, 7.85, 8.16], [-1.65, 9.83, 9.27], [-3.89, 5.94, 11.17], [-1.18, 7.93, 12.18], [-3.87, 9.92, 13.21], [-1.64, 5.95, 15.03], [-3.42, 7.93, 16.05], [-1.64, 9.92, 17.08], [-3.87, 5.95, 18.89], [-1.18, 7.93, 19.92], [-3.87, 9.92, 20.95], [-1.64, 5.95, 22.76], [-3.42, 7.93, 23.79], [-1.63, 9.89, 24.79], [-4.04, 6.15, 26.83], [-1.19, 7.94, 27.77], [-3.92, 10.08, 29.1], [-6.18, 5.84, 7.25], [1.07, 1.9, 8.16], [2.82, 3.88, 9.27], [-8.36, 5.94, 11.17], [-5.65, 7.93, 12.18], [0.59, 3.97, 13.21], [-6.11, 5.95, 15.03], [1.05, 1.98, 16.05], [2.83, 3.97, 17.08], [-8.34, 5.95, 18.89], [-5.65, 7.93, 19.92], [0.59, 3.97, 20.95], [-6.11, 5.95, 22.76], [1.05, 1.98, 23.79], [2.79, 4.0, 24.83], [-8.27, 5.99, 26.99], [-5.79, 8.05, 28.1], [0.16, 4.01, 28.66], [2.75, 5.84, 7.25], [1.07, 7.85, 8.16], [-1.65, 3.88, 9.27], [0.57, 5.94, 11.17], [-1.18, 1.98, 12.18], [-3.87, 3.97, 13.21], [2.83, 5.95, 15.03], [1.05, 7.93, 16.05], [-1.64, 3.97, 17.08], [0.59, 5.95, 18.89], [-1.18, 1.98, 19.92], [-3.87, 3.97, 20.95], [2.83, 5.95, 22.76], [1.05, 7.93, 23.79], [-1.68, 4.0, 24.8], [0.44, 5.92, 26.6], [-1.38, 1.97, 27.52], [-3.67, 3.87, 28.44], [-6.49, 5.56, 48.17], [-4.01, 10.68, 48.75], [-2.8, 5.37, 46.79], [-5.03, 4.69, 46.67], [-6.17, 5.37, 44.76], [-6.17, 7.67, 44.81], [3.89, 5.37, 42.88], [-5.03, 4.69, 42.88], [-6.16, 5.37, 40.97], [-3.92, 10.64, 40.96], [-2.81, 5.37, 39.05], [-5.03, 4.69, 39.05], [-6.16, 5.37, 37.14], [-6.15, 7.66, 37.14], [-2.79, 5.36, 35.23], [-5.03, 4.7, 35.24], [-6.2, 5.38, 33.34], [-6.13, 7.68, 33.38], [-3.17, 5.52, 31.84], [-5.22, 4.76, 31.37], [-2.02, 2.59, 48.17], [0.46, 7.7, 48.75], [1.67, 2.39, 46.79], [-0.56, 1.71, 46.67], [-1.7, 2.39, 44.76], [-1.7, 4.69, 44.81], [-0.57, 8.35, 42.88], [-0.57, 1.71, 42.88], [-1.69, 2.4, 40.97], [0.55, 7.66, 40.96], [1.66, 2.4, 39.05], [-0.57, 1.71, 39.05], [-1.69, 2.4, 37.14], [-1.68, 4.69, 37.14], [1.63, 2.41, 35.27], [-0.59, 1.72, 35.2], [-1.62, 2.35, 33.19], [-1.66, 4.67, 33.3], [1.43, 2.61, 31.81], [-0.55, 1.75, 31.24], [-4.25, 8.54, 48.17], [-6.24, 7.7, 48.75], [-0.56, 8.34, 46.79], [-2.8, 7.66, 46.67], [-3.94, 8.34, 44.76], [-3.93, 10.64, 44.81], [1.66, 2.4, 42.88], [-2.8, 7.66, 42.88], [-3.92, 8.35, 40.97], [-6.15, 7.66, 40.96], [-0.57, 8.35, 39.05], [-2.8, 7.66, 39.05], [-3.92, 8.35, 37.14], [-3.92, 10.64, 37.14], [-0.57, 8.35, 35.25], [-2.79, 7.67, 35.21], [-3.91, 8.36, 33.27], [-3.94, 10.66, 33.3], [-0.92, 8.54, 31.84], [-2.91, 7.67, 31.29], [0.21, 5.56, 48.17], [-1.77, 4.73, 48.75], [3.9, 5.37, 46.79], [1.67, 4.69, 46.67], [0.53, 5.37, 44.76], [0.53, 7.67, 44.81], [-2.81, 5.37, 42.88], [1.67, 4.69, 42.88], [0.54, 5.37, 40.97], [-1.68, 4.69, 40.96], [3.89, 5.37, 39.05], [1.67, 4.69, 39.05], [0.54, 5.37, 37.14], [0.55, 7.66, 37.14], [3.88, 5.37, 35.23], [1.65, 4.71, 35.22], [0.59, 5.4, 33.25], [0.57, 7.69, 33.32], [3.88, 5.42, 31.37], [1.68, 4.78, 31.34]], "relaxed_positions_A": [[-1.72, 5.84, 7.25], [-3.4, 7.85, 8.16], [-1.65, 9.83, 9.27], [-3.89, 5.94, 11.17], [-1.18, 7.93, 12.18], [-3.87, 9.92, 13.21], [-1.64, 5.95, 15.03], [-3.42, 7.93, 16.05], [-1.64, 9.92, 17.08], [-3.87, 5.95, 18.89], [-1.18, 7.93, 19.92], [-3.87, 9.92, 20.95], [-1.64, 5.95, 22.76], [-3.42, 7.93, 23.79], [-1.63, 9.93, 24.77], [-4.01, 6.13, 26.8], [-1.22, 7.94, 27.7], [-3.93, 10.06, 29.06], [-6.18, 5.84, 7.25], [1.07, 1.9, 8.16], [2.82, 3.88, 9.27], [-8.36, 5.94, 11.17], [-5.65, 7.93, 12.18], [0.59, 3.97, 13.21], [-6.11, 5.95, 15.03], [1.05, 1.98, 16.05], [2.83, 3.97, 17.08], [-8.34, 5.95, 18.89], [-5.65, 7.93, 19.92], [0.59, 3.97, 20.95], [-6.11, 5.95, 22.76], [1.05, 1.98, 23.79], [2.8, 4.0, 24.81], [-8.24, 5.99, 26.99], [-5.84, 8.02, 28.04], [0.18, 4.02, 28.61], [2.75, 5.84, 7.25], [1.07, 7.85, 8.16], [-1.65, 3.88, 9.27], [0.57, 5.94, 11.17], [-1.18, 1.98, 12.18], [-3.87, 3.97, 13.21], [2.83, 5.95, 15.03], [1.05, 7.93, 16.05], [-1.64, 3.97, 17.08], [0.59, 5.95, 18.89], [-1.18, 1.98, 19.92], [-3.87, 3.97, 20.95], [2.83, 5.95, 22.76], [1.05, 7.93, 23.79], [-1.67, 4.0, 24.78], [0.47, 5.93, 26.58], [-1.37, 1.95, 27.49], [-3.68, 3.89, 28.41], [-6.48, 5.56, 48.16], [-4.0, 10.68, 48.75], [-2.79, 5.37, 46.79], [-5.02, 4.69, 46.67], [-6.16, 5.37, 44.76], [-6.16, 7.67, 44.81], [3.9, 5.37, 42.88], [-5.03, 4.69, 42.87], [-6.15, 5.37, 40.96], [-3.91, 10.64, 40.96], [-2.8, 5.37, 39.05], [-5.03, 4.69, 39.05], [-6.15, 5.37, 37.14], [-6.14, 7.66, 37.14], [-2.79, 5.36, 35.23], [-5.02, 4.69, 35.23], [-6.2, 5.37, 33.34], [-6.13, 7.67, 33.38], [-3.16, 5.51, 31.84], [-5.22, 4.77, 31.36], [-2.01, 2.59, 48.16], [0.47, 7.7, 48.75], [1.68, 2.39, 46.79], [-0.56, 1.71, 46.67], [-1.7, 2.4, 44.76], [-1.69, 4.7, 44.81], [-0.57, 8.35, 42.88], [-0.56, 1.71, 42.87], [-1.68, 2.4, 40.96], [0.56, 7.66, 40.96], [1.67, 2.4, 39.05], [-0.56, 1.71, 39.05], [-1.68, 2.4, 37.14], [-1.68, 4.69, 37.14], [1.63, 2.41, 35.26], [-0.58, 1.72, 35.2], [-1.63, 2.35, 33.18], [-1.65, 4.66, 33.3], [1.43, 2.59, 31.8], [-0.55, 1.74, 31.23], [-4.25, 8.54, 48.16], [-6.23, 7.7, 48.75], [-0.56, 8.34, 46.79], [-2.79, 7.66, 46.67], [-3.93, 8.35, 44.76], [-3.93, 10.65, 44.81], [1.67, 2.4, 42.88], [-2.79, 7.66, 42.87], [-3.92, 8.35, 40.96], [-6.14, 7.66, 40.96], [-0.57, 8.35, 39.05], [-2.79, 7.66, 39.05], [-3.92, 8.35, 37.14], [-3.91, 10.64, 37.14], [-0.56, 8.35, 35.24], [-2.79, 7.67, 35.21], [-3.91, 8.36, 33.26], [-3.94, 10.65, 33.3], [-0.92, 8.54, 31.83], [-2.91, 7.67, 31.28], [0.22, 5.56, 48.16], [-1.77, 4.73, 48.75], [3.91, 5.37, 46.79], [1.68, 4.69, 46.67], [0.54, 5.37, 44.76], [0.54, 7.67, 44.81], [-2.8, 5.37, 42.88], [1.67, 4.69, 42.87], [0.55, 5.37, 40.96], [-1.68, 4.69, 40.96], [3.9, 5.37, 39.05], [1.67, 4.69, 39.05], [0.55, 5.37, 37.14], [0.56, 7.66, 37.14], [3.88, 5.37, 35.22], [1.65, 4.71, 35.22], [0.58, 5.39, 33.24], [0.57, 7.69, 33.31], [3.87, 5.41, 31.38], [1.69, 4.77, 31.34]], "largest_force_eV_per_A": 0.055}, "run_times": ["structure search with the learned potential PET-MAD and D3 (134 atoms): 137 s on 16 vCPUs (AMD EPYC).", "r²SCAN+rVV10 potentials and edges of a bulk crystal in our DFT code, 2 runs (2 to 3 atoms): 4 s each on 16 vCPUs (AMD EPYC).", "HSE06 band edges of a bulk crystal in our DFT code, 2 runs (2 to 3 atoms): 7 to 9 s each on 16 vCPUs (AMD EPYC, Intel Xeon).", "r²SCAN+rVV10 relaxation of a slab in our DFT code, 3 runs (54 to 134 atoms): 69 to 381 s each on 16 vCPUs (AMD EPYC, Intel Xeon).", "r²SCAN+rVV10 single point of a slab in our DFT code, 3 runs (54 to 134 atoms): 28 to 387 s each on 16 vCPUs (AMD EPYC, Intel Xeon)."]}